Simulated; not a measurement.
{"series": "Adsorption of AlMe2Cl on β-Si₃N₄(0001), beyond DFT", "what_changes": "how the surface is ended", "about": "These values are gathered from the members' own records, and the series may have further members that aren't given here. A pair of members is compared in the methods that have both. The methods disagree on it if two put it in opposite orders, each by more than any stated margin, and it's otherwise too close to tell if one is within that margin. Signs are counted likewise. A percentage is null where the mean size is within the margin. Agreement between methods doesn't show that they're right.", "quantities": [{"quantity": "adsorption energy, in eV", "methods_and_checks": ["Plane-wave PAW DFT, with one adsorbate in a periodic slab's cell. A learned potential proposed the poses, r²SCAN+rVV10 relaxed the best, and the other functionals took its lowest structure, which they relaxed again on metals and left as it was elsewhere, so another form may be lower in them. Each value is for the lowest structure found in which the adsorbate stays whole, counted from the clean slab and the free adsorbate, and is negative for binding. A member that reacted in every start, or in effect in its lowest structure, is missing. Reactions weren't searched for and no barrier was calculated, so a member with no remark on a lower product may be only metastable too. Members can also differ in their cell, as each one's coverage shows, and unlike surfaces in their slab's thickness and in how fully they're ended. The methods beyond DFT are single points on r²SCAN+rVV10's structures. The RPA takes the whole slab and PBEsol's orbitals, and rSE adds renormalised single excitations. A CCSD(T)-corrected value is RPA+rSE's on the slab, or failing that r²SCAN+rVV10's, plus CCSD(T)'s difference from it on a capped cluster."], "members": [{"member": "bare β-Si₃N₄(0001)", "note": "0.7 per nm²; Al bonded to the surface's N at 1.79 Å; counted from a metastable form of the clean slab; counted from the monomer, though its vapour can be largely dimers; the search also met a lower product of a reaction, at -7.14 eV in r²SCAN+rVV10; in r²SCAN+rVV10 its class is unchecked against measurements; in CCSD(T) its class is unchecked against measurements", "CCSD(T)-corrected": -4.11, "RPA+rSE": -3.93, "RPA": -3.87, "r²SCAN+rVV10": -4.18, "rev-vdW-DF2": -3.77, "RPBE-D3": -3.54, "HSE06-D3": -4.43, "ωB97M-V": -4.22}, {"member": "β-Si₃N₄(0001) with 6.0 Cl and 6.0 NH per nm²", "note": "0.7 per nm²; Al partly bonded to the surface's Cl at 2.85 Å; counted from the monomer, though its vapour can be largely dimers; the search also met a lower product of a reaction, at -1.16 eV in r²SCAN+rVV10; in r²SCAN+rVV10 its class is unchecked against measurements; in CCSD(T) its class is unchecked against measurements", "CCSD(T)-corrected": -0.4, "RPA+rSE": -0.41, "RPA": -0.32, "r²SCAN+rVV10": -0.43, "rev-vdW-DF2": -0.38, "RPBE-D3": -0.36, "HSE06-D3": -0.51, "ωB97M-V": -0.47}, {"member": "β-Si₃N₄(0001) with 6.0 F and 6.0 NH per nm²", "note": "0.7 per nm²; Al bonded to the surface's F at 1.97 Å, hydrogen-bonded; counted from the monomer, though its vapour can be largely dimers; in r²SCAN+rVV10 its class is unchecked against measurements; in CCSD(T) its class is unchecked against measurements", "CCSD(T)-corrected": -0.81, "RPA+rSE": -0.82, "RPA": -0.69, "r²SCAN+rVV10": -0.9, "rev-vdW-DF2": -0.75, "RPBE-D3": -0.72, "HSE06-D3": -0.97, "ωB97M-V": -0.92}, {"member": "β-Si₃N₄(0001) with 6.0 Si–H and 6.0 NH per nm²", "note": "0.7 per nm²; Al bonded to the surface's N at 2.13 Å, hydrogen-bonded; counted from the monomer, though its vapour can be largely dimers; in r²SCAN+rVV10 its class is unchecked against measurements; in CCSD(T) its class is unchecked against measurements", "CCSD(T)-corrected": -1.08, "RPA+rSE": -1.14, "RPA": -0.94, "r²SCAN+rVV10": -1.14, "rev-vdW-DF2": -1.02, "RPBE-D3": -1.06, "HSE06-D3": -1.28, "ωB97M-V": -1.21}, {"member": "β-Si₃N₄(0001) with 6.0 NH₂ and 6.0 NH per nm²", "note": "0.7 per nm²; Al bonded to the surface's N at 1.99 Å, hydrogen-bonded; counted from the monomer, though its vapour can be largely dimers; in r²SCAN+rVV10 its class is unchecked against measurements; in CCSD(T) its class is unchecked against measurements", "CCSD(T)-corrected": -1.69, "RPA+rSE": -1.69, "RPA": -1.57, "r²SCAN+rVV10": -1.78, "rev-vdW-DF2": -1.6, "RPBE-D3": -1.65, "HSE06-D3": -1.9, "ωB97M-V": -1.75}, {"member": "β-Si₃N₄(0001) with 6.0 OH and 6.0 NH per nm²", "note": "0.7 per nm²; Al bonded to the surface's O at 1.82 Å, hydrogen-bonded, with 1 O–H bond of the slab opened; counted from a metastable form of the clean slab; counted from the monomer, though its vapour can be largely dimers; in r²SCAN+rVV10 its class is unchecked against measurements; in CCSD(T) its class is unchecked against measurements", "CCSD(T)-corrected": -1.46, "RPA+rSE": -1.52, "RPA": -1.37, "r²SCAN+rVV10": -1.6, "rev-vdW-DF2": -1.42, "RPBE-D3": -1.32, "HSE06-D3": -1.65, "ωB97M-V": -1.57}], "agreement": {"margin": 0.05, "all methods": {"on_each_member's_sign": {"agree": 6, "disagree": 0}, "on_each_pair's_order": {"agree": 15, "disagree": 0}}, "RPA+rSE against CCSD(T)-corrected": {"on_each_member's_sign": {"agree": 6, "disagree": 0}, "on_each_pair's_order": {"agree": 15, "disagree": 0}, "mean_difference": 0.00667, "mean_absolute_difference_as_percent_of_the_mean_size": 3.4, "mean_absolute_difference_in_changes_between_members_as_percent_of_their_mean_size": 6.4}, "RPA against CCSD(T)-corrected": {"on_each_member's_sign": {"agree": 6, "disagree": 0}, "on_each_pair's_order": {"agree": 15, "disagree": 0}, "mean_difference": 0.132, "mean_absolute_difference_as_percent_of_the_mean_size": 8.3, "mean_absolute_difference_in_changes_between_members_as_percent_of_their_mean_size": 4.4}, "r²SCAN+rVV10 against CCSD(T)-corrected": {"on_each_member's_sign": {"agree": 6, "disagree": 0}, "on_each_pair's_order": {"agree": 15, "disagree": 0}, "mean_difference": -0.08, "mean_absolute_difference_as_percent_of_the_mean_size": 5.0, "mean_absolute_difference_in_changes_between_members_as_percent_of_their_mean_size": 3.1}, "rev-vdW-DF2 against CCSD(T)-corrected": {"on_each_member's_sign": {"agree": 6, "disagree": 0}, "on_each_pair's_order": {"agree": 15, "disagree": 0}, "mean_difference": 0.102, "mean_absolute_difference_as_percent_of_the_mean_size": 6.4, "mean_absolute_difference_in_changes_between_members_as_percent_of_their_mean_size": 8.1}, "RPBE-D3 against CCSD(T)-corrected": {"on_each_member's_sign": {"agree": 6, "disagree": 0}, "on_each_pair's_order": {"agree": 15, "disagree": 0}, "mean_difference": 0.15, "mean_absolute_difference_as_percent_of_the_mean_size": 9.4, "mean_absolute_difference_in_changes_between_members_as_percent_of_their_mean_size": 14.4}, "HSE06-D3 against CCSD(T)-corrected": {"on_each_member's_sign": {"agree": 6, "disagree": 0}, "on_each_pair's_order": {"agree": 15, "disagree": 0}, "mean_difference": -0.198, "mean_absolute_difference_as_percent_of_the_mean_size": 12.5, "mean_absolute_difference_in_changes_between_members_as_percent_of_their_mean_size": 5.6}, "ωB97M-V against CCSD(T)-corrected": {"on_each_member's_sign": {"agree": 6, "disagree": 0}, "on_each_pair's_order": {"agree": 15, "disagree": 0}, "mean_difference": -0.0983, "mean_absolute_difference_as_percent_of_the_mean_size": 6.2, "mean_absolute_difference_in_changes_between_members_as_percent_of_their_mean_size": 2.2}}}]}